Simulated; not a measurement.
{"material": "P2₁/m ZrSe₃(001) on P-3m1 ZrSe₂(0001)", "family": "junctions of semiconductors and insulators", "design": {"substrate": "ZrSe2", "film": "ZrSe3", "fit": 1}, "method": "One abrupt interface between two stoichiometric slabs in vacuum, at 0 K, with the film strained to the substrate. Indices are on the axes of each space group's standard setting. Each crystal was relaxed beforehand in r²SCAN+rVV10 in VASP. The learned potential PET-MAD ranked its faces and endings, and with D3 chose the arrangement, and but for magnetic metals and some other magnets set the film's thinning and inner displacements and each slab's far face, which DFT holds as they are. r²SCAN+rVV10 in our DFT code (PAW, 480 eV, dipole correction) relaxed up to 6 Å on each side of the interface, and the same atoms of each slab alone, for up to three pairs of endings. The values are those of the pair with the highest work of separation less the cost of its two cuts, which is the potential's less what the bare slabs gain in DFT. Band edges are those of the unstrained bulk crystals in HSE06, plus any spin–orbit shift from r²SCAN in VASP, lined up by the atoms' potentials in each slab's middle, and followed to the interface along any field there.", "check_against_measurements": {"summary": "The valence offsets were compared with published measurements on 103 pairs, whatever face was measured, and the conduction offsets on 40, many of them derived from measured gaps. They were 0.91 and 0.93 eV off (root mean square). Half of the valence offsets were within 0.38 eV, but 19 missed by over 1 eV, and the worst by 3.9 eV. Sorted afterwards, those with a face that is said to be made neutral by a partly filled plane, or with a warning of a field, did no better than predicting no change, and those with a gap of over 6 eV were about 1.2 eV off. The work and the dipole are unchecked. About a fifth of the library was added after this comparison: most of its magnets, ordered alloys and semimetals, every crystal of over 24 atoms, and those with Pr, Nd or a noble gas.", "properties": {"valence offset": {"bar": "missed, with a mean error in a change of 0.92 eV, against a bar of 0.35 and 1.76 for predicting no change", "least_change_taken_as_resolved": "0.95 eV"}, "conduction offset": {"bar": "missed, with a mean error in a change of 0.70 eV, against a bar of 0.35 and 1.42 for predicting no change", "least_change_taken_as_resolved": "0.95 eV"}}}, "warnings": ["Nothing tests how far the two crystals would react in time, or whether this interface could be grown. Other faces, endings or oxygen contents can give very different values."], "substrate": {"formula": "ZrSe2", "space_group": "P-3m1", "lattice_lengths_A": [3.796, 3.796, 6.192], "face": "(0001)", "cells_in_the_ending": 1, "outer_planes_before_relaxing": "Se, Zr at 1.6 Å", "on_the_relaxed_bare_face": "each element's outermost atom lies at a depth of 0.0 Å for Se and 1.6 Å for Zr", "hse06_gap_eV": 0.85, "r2scan_rvv10_gap_without_spin_orbit_coupling_eV": 0.6, "spin_orbit_coupling_included": true, "bare_ionisation_energy_eV": 5.94, "bare_electron_affinity_eV": 5.1}, "film": {"formula": "ZrSe3", "space_group": "P2_1/m", "lattice_lengths_A": [5.418, 3.761, 9.544], "face": "(001)", "cells_in_the_ending": 1, "outer_planes_before_relaxing": "Se₂, Zr at 1.7 Å, Se at 2.6 Å", "on_the_relaxed_bare_face": "each element's outermost atom lies at a depth of 0.0 Å for Se and 1.6 Å for Zr", "note": "The lattice lengths are the unstrained crystal's, and the bare levels the strained film's.", "hse06_gap_eV": 0.95, "r2scan_rvv10_gap_without_spin_orbit_coupling_eV": 0.56, "spin_orbit_coupling_included": true, "bare_ionisation_energy_eV": 5.74, "bare_electron_affinity_eV": 4.8}, "fit": "6 cells of ZrSe₃(001) on 10 of ZrSe₂(0001), with [1-10] along [1-100], in 124.8 Å² and 264 atoms; the film is strained by +2.6% and −0.6% in the plane and −0.3% along its normal", "values": {"valence_offset_eV": 0.1, "conduction_offset_eV": 0.2, "work_of_separation_J_per_m2": 0.27, "shortest_distance_across_A": 3.52, "interface_dipole_eV": -0.1, "alignment": "between types I and II, as the two valence edges are nearly level"}, "standard_errors": {}, "definitions": {"valence_offset_eV": "The film's valence edge less the substrate's.", "conduction_offset_eV": "The film's conduction edge less the substrate's.", "work_of_separation_J_per_m2": "The energy to part the interface into two relaxed slabs, with the film still strained.", "shortest_distance_across_A": "The shortest distance between an atom of the substrate and one of the film.", "interface_dipole_eV": "How far joining raises the film's levels against the substrate's, from where a common vacuum level puts them."}, "search": ["the learned potential PET-MAD, with D3's dispersion, relaxed 32 placings, and has a work of separation of 0.26 J/m² for this one", "ZrSe₂ ends, before relaxing and in one cell of its face, in Se, Zr at 1.6 Å", "ZrSe₃ ends, before relaxing and in one cell of its face, in Se₂, Zr at 1.7 Å, Se at 2.6 Å"], "other_endings": [], "bonding": "shortest distance across 3.52 Å (Se–Se, the film's atom first); contacts within 1.17 times their covalent radii and 0.7 Å of both atoms' shortest: none", "structure": {"cell_A": [[0.0, 6.575, 0.0], [-18.979, 0.0, 0.0], [0.0, 0.0, 64.0]], "symbols": "Se Zr Se Se Zr Se Se Zr Se Se Zr Se Se Zr Se Se Zr Se Se Zr Se Se Zr Se Se Zr Se Se Zr Se Se Zr Se Se Zr Se Se Zr Se Se Zr Se Se Zr Se Se Zr Se Se Zr Se Se Zr Se Se Zr Se Se Zr Se Se Zr Se Se Zr Se Se Zr Se Se Zr Se Se Zr Se Se Zr Se Se Zr Se Se Zr Se Se Zr Se Se Zr Se Se Zr Se Se Zr Se Se Zr Se Se Zr Se Se Zr Se Se Zr Se Se Zr Se Se Zr Se Se Zr Se Se Zr Se Se Se Zr Se Se Zr Se Se Se Se Zr Se Se Zr Se Se Se Se Zr Se Se Zr Se Se Se Se Zr Se Se Zr Se Se Se Se Zr Se Se Zr Se Se Se Se Zr Se Se Zr Se Se Se Se Zr Se Se Zr Se Se Se Se Zr Se Se Zr Se Se Se Se Zr Se Se Zr Se Se Se Se Zr Se Se Zr Se Se Se Se Zr Se Se Zr Se Se Se Se Zr Se Se Zr Se Se Se Se Zr Se Se Zr Se Se Se Se Zr Se Se Zr Se Se Se Se Zr Se Se Zr Se Se Se Se Zr Se Se Zr Se Se Se Se Zr Se Se Zr Se Se Se Se Zr Se Se Zr Se Se", "substrate_atoms": 120, "positions_from_the_learned_potential_A": [[-13.28, 1.1, 6.97], [-15.19, 6.57, 8.53], [-15.19, 2.19, 10.09], [-13.29, 1.1, 13.11], [-15.18, 0.0, 14.68], [-15.18, 2.19, 16.24], [-13.29, 1.1, 19.3], [-15.18, 0.0, 20.87], [-15.18, 2.19, 22.44], [-13.3, 1.11, 25.42], [-15.17, 0.02, 27.02], [-15.13, 2.22, 28.58], [-15.18, 4.38, 6.97], [-17.09, 3.28, 8.53], [-17.08, 5.48, 10.09], [-15.18, 4.38, 13.11], [-17.08, 3.29, 14.68], [-17.08, 5.48, 16.24], [-15.18, 4.38, 19.3], [-17.08, 3.29, 20.87], [-17.08, 5.48, 22.44], [-15.21, 4.41, 25.46], [-17.07, 3.3, 27.06], [-17.04, 5.5, 28.63], [-9.49, 1.1, 6.97], [-11.39, 6.57, 8.53], [-11.39, 2.19, 10.09], [-9.49, 1.1, 13.11], [-11.39, 0.0, 14.68], [-11.39, 2.19, 16.24], [-9.49, 1.1, 19.3], [-11.39, 0.0, 20.87], [-11.39, 2.19, 22.44], [-9.48, 1.11, 25.38], [-11.38, 0.01, 26.94], [-11.36, 2.21, 28.51], [-11.39, 4.38, 6.97], [-13.29, 3.28, 8.53], [-13.29, 5.48, 10.09], [-11.39, 4.38, 13.11], [-13.29, 3.29, 14.68], [-13.29, 5.48, 16.24], [-11.39, 4.38, 19.3], [-13.29, 3.29, 20.87], [-13.29, 5.48, 22.44], [-11.39, 4.4, 25.39], [-13.28, 3.3, 26.97], [-13.24, 5.5, 28.53], [-5.69, 1.1, 6.97], [-7.6, 6.57, 8.53], [-7.59, 2.19, 10.09], [-5.69, 1.1, 13.11], [-7.59, 0.0, 14.68], [-7.59, 2.19, 16.24], [-5.69, 1.1, 19.3], [-7.59, 0.0, 20.87], [-7.59, 2.19, 22.44], [-5.65, 1.11, 25.44], [-7.58, 0.01, 26.95], [-7.61, 2.2, 28.5], [-7.59, 4.38, 6.97], [-9.49, 3.28, 8.53], [-9.49, 5.48, 10.09], [-7.59, 4.38, 13.11], [-9.49, 3.29, 14.68], [-9.49, 5.48, 16.24], [-7.59, 4.38, 19.3], [-9.49, 3.29, 20.87], [-9.49, 5.48, 22.44], [-7.56, 4.39, 25.4], [-9.48, 3.3, 26.93], [-9.48, 5.49, 28.49], [-1.9, 1.1, 6.97], [-3.8, 6.57, 8.53], [-3.8, 2.19, 10.09], [-1.9, 1.1, 13.11], [-3.8, 0.0, 14.68], [-3.8, 2.19, 16.24], [-1.9, 1.1, 19.3], [-3.8, 0.0, 20.87], [-3.8, 2.19, 22.44], [-1.87, 1.11, 25.51], [-3.79, 6.57, 27.04], [-3.82, 2.2, 28.6], [-3.79, 4.38, 6.97], [-5.7, 3.28, 8.53], [-5.7, 5.48, 10.09], [-3.8, 4.38, 13.11], [-5.69, 3.29, 14.68], [-5.69, 5.48, 16.24], [-3.8, 4.38, 19.3], [-5.69, 3.29, 20.87], [-5.69, 5.48, 22.44], [-3.75, 4.39, 25.48], [-5.69, 3.29, 27.0], [-5.73, 5.49, 28.56], [-17.08, 1.1, 6.97], [-0.0, 6.57, 8.53], [-0.0, 2.19, 10.09], [-17.08, 1.1, 13.11], [0.0, 0.0, 14.68], [-0.0, 2.19, 16.24], [-17.08, 1.1, 19.3], [0.0, 0.0, 20.87], [-0.0, 2.19, 22.44], [-17.1, 1.12, 25.5], [-18.97, 0.0, 27.09], [-18.96, 2.22, 28.65], [-18.98, 4.38, 6.97], [-1.9, 3.28, 8.53], [-1.9, 5.48, 10.09], [-18.98, 4.38, 13.11], [-1.9, 3.29, 14.68], [-1.9, 5.48, 16.24], [-18.98, 4.38, 19.3], [-1.9, 3.29, 20.87], [-1.9, 5.48, 22.44], [-18.98, 4.4, 25.52], [-1.89, 3.29, 27.09], [-1.91, 5.49, 28.64], [-5.81, 3.89, 57.03], [-7.68, 6.32, 56.99], [-9.91, 6.21, 55.4], [-8.32, 4.02, 54.4], [-8.33, 0.74, 53.44], [-6.74, 5.12, 52.44], [-8.96, 5.04, 50.85], [-7.72, 3.04, 50.79], [-8.22, 0.71, 47.61], [-6.96, 5.3, 47.55], [-9.19, 5.22, 45.96], [-7.6, 3.02, 44.97], [-7.61, 6.32, 43.99], [-6.02, 4.12, 43.01], [-8.24, 4.04, 41.42], [-10.16, 6.43, 41.36], [-7.5, 6.29, 38.18], [-6.24, 4.3, 38.12], [-8.46, 4.22, 36.53], [-10.04, 6.41, 35.54], [-6.88, 5.32, 34.57], [-8.46, 0.93, 33.57], [-7.54, 3.0, 31.99], [-9.37, 5.43, 32.01], [-8.97, 1.7, 57.03], [-10.84, 4.13, 56.99], [-13.08, 4.02, 55.4], [-11.49, 1.83, 54.4], [-11.49, 5.12, 53.44], [-9.91, 2.93, 52.44], [-12.13, 2.84, 50.85], [-10.88, 0.85, 50.79], [-11.38, 5.1, 47.61], [-10.13, 3.11, 47.55], [-12.35, 3.03, 45.96], [-10.77, 0.83, 44.97], [-10.77, 4.12, 43.99], [-9.19, 1.93, 43.01], [-11.41, 1.85, 41.42], [-13.33, 4.24, 41.36], [-10.66, 4.1, 38.18], [-9.41, 2.11, 38.12], [-11.63, 2.03, 36.53], [-13.21, 4.21, 35.54], [-10.05, 3.12, 34.57], [-11.63, 5.31, 33.58], [-10.7, 0.78, 31.96], [-12.56, 3.27, 31.95], [-15.3, 3.89, 57.03], [-17.17, 6.32, 56.99], [-0.42, 6.21, 55.4], [-17.81, 4.02, 54.4], [-17.82, 0.74, 53.44], [-16.23, 5.12, 52.44], [-18.45, 5.04, 50.85], [-17.21, 3.04, 50.79], [-17.71, 0.71, 47.61], [-16.45, 5.3, 47.55], [-18.68, 5.22, 45.96], [-17.09, 3.02, 44.97], [-17.1, 6.32, 43.99], [-15.51, 4.12, 43.01], [-17.73, 4.04, 41.42], [-0.67, 6.43, 41.36], [-16.99, 6.29, 38.18], [-15.73, 4.3, 38.12], [-17.95, 4.22, 36.53], [-0.55, 6.41, 35.54], [-16.37, 5.31, 34.57], [-17.96, 0.93, 33.57], [-17.03, 2.99, 31.96], [-18.87, 5.45, 31.96], [-12.13, 6.08, 57.03], [-14.01, 1.94, 56.99], [-16.24, 1.83, 55.4], [-14.65, 6.21, 54.4], [-14.66, 2.93, 53.44], [-13.07, 0.73, 52.44], [-15.29, 0.65, 50.85], [-14.05, 5.24, 50.79], [-14.55, 2.9, 47.61], [-13.29, 0.92, 47.55], [-15.51, 0.83, 45.96], [-13.93, 5.21, 44.97], [-13.93, 1.93, 43.99], [-12.35, 6.31, 43.01], [-14.57, 6.23, 41.42], [-16.49, 2.05, 41.36], [-13.83, 1.91, 38.18], [-12.57, 6.49, 38.12], [-14.79, 6.41, 36.53], [-16.37, 2.02, 35.54], [-13.21, 0.93, 34.57], [-14.8, 3.11, 33.57], [-13.89, 5.19, 32.01], [-15.73, 1.05, 31.96], [-18.46, 1.7, 57.03], [-1.35, 4.13, 56.99], [-3.59, 4.02, 55.4], [-2.0, 1.83, 54.4], [-2.0, 5.12, 53.44], [-0.42, 2.93, 52.44], [-2.64, 2.84, 50.85], [-1.39, 0.85, 50.79], [-1.89, 5.1, 47.61], [-0.64, 3.11, 47.55], [-2.86, 3.03, 45.96], [-1.28, 0.83, 44.97], [-1.28, 4.12, 43.99], [-18.68, 1.93, 43.01], [-1.92, 1.85, 41.42], [-3.84, 4.24, 41.36], [-1.17, 4.1, 38.18], [-18.9, 2.11, 38.12], [-2.14, 2.03, 36.53], [-3.71, 4.22, 35.54], [-0.56, 3.12, 34.57], [-2.13, 5.32, 33.57], [-1.22, 0.8, 31.96], [-3.03, 3.27, 31.97], [-2.64, 6.08, 57.03], [-4.52, 1.94, 56.99], [-6.75, 1.83, 55.4], [-5.16, 6.21, 54.4], [-5.17, 2.93, 53.44], [-3.58, 0.73, 52.44], [-5.8, 0.65, 50.85], [-4.56, 5.24, 50.79], [-5.06, 2.9, 47.61], [-3.8, 0.92, 47.55], [-6.02, 0.83, 45.96], [-4.44, 5.21, 44.97], [-4.44, 1.93, 43.99], [-2.86, 6.31, 43.01], [-5.08, 6.23, 41.42], [-7.0, 2.05, 41.36], [-4.34, 1.91, 38.18], [-3.08, 6.49, 38.12], [-5.3, 6.41, 36.53], [-6.88, 2.03, 35.54], [-3.72, 0.93, 34.57], [-5.29, 3.12, 33.57], [-4.37, 5.18, 31.97], [-6.21, 1.07, 31.94]], "relaxed_positions_A": [[-13.28, 1.1, 6.97], [-15.19, 6.57, 8.53], [-15.19, 2.19, 10.09], [-13.29, 1.1, 13.11], [-15.18, 0.0, 14.68], [-15.18, 2.19, 16.24], [-13.29, 1.1, 19.3], [-15.18, 0.0, 20.87], [-15.18, 2.19, 22.44], [-13.31, 1.12, 25.43], [-15.18, 0.02, 27.03], [-15.13, 2.22, 28.59], [-15.18, 4.38, 6.97], [-17.09, 3.28, 8.53], [-17.08, 5.48, 10.09], [-15.18, 4.38, 13.11], [-17.08, 3.29, 14.68], [-17.08, 5.48, 16.24], [-15.18, 4.38, 19.3], [-17.08, 3.29, 20.87], [-17.08, 5.48, 22.44], [-15.21, 4.41, 25.47], [-17.07, 3.31, 27.08], [-17.04, 5.5, 28.64], [-9.49, 1.1, 6.97], [-11.39, 6.57, 8.53], [-11.39, 2.19, 10.09], [-9.49, 1.1, 13.11], [-11.39, 0.0, 14.68], [-11.39, 2.19, 16.24], [-9.49, 1.1, 19.3], [-11.39, 0.0, 20.87], [-11.39, 2.19, 22.44], [-9.48, 1.11, 25.38], [-11.38, 0.02, 26.95], [-11.36, 2.21, 28.52], [-11.39, 4.38, 6.97], [-13.29, 3.28, 8.53], [-13.29, 5.48, 10.09], [-11.39, 4.38, 13.11], [-13.29, 3.29, 14.68], [-13.29, 5.48, 16.24], [-11.39, 4.38, 19.3], [-13.29, 3.29, 20.87], [-13.29, 5.48, 22.44], [-11.39, 4.4, 25.39], [-13.28, 3.31, 26.98], [-13.24, 5.5, 28.55], [-5.69, 1.1, 6.97], [-7.6, 6.57, 8.53], [-7.59, 2.19, 10.09], [-5.69, 1.1, 13.11], [-7.59, 0.0, 14.68], [-7.59, 2.19, 16.24], [-5.69, 1.1, 19.3], [-7.59, 0.0, 20.87], [-7.59, 2.19, 22.44], [-5.65, 1.1, 25.44], [-7.59, 0.01, 26.96], [-7.61, 2.19, 28.52], [-7.59, 4.38, 6.97], [-9.49, 3.28, 8.53], [-9.49, 5.48, 10.09], [-7.59, 4.38, 13.11], [-9.49, 3.29, 14.68], [-9.49, 5.48, 16.24], [-7.59, 4.38, 19.3], [-9.49, 3.29, 20.87], [-9.49, 5.48, 22.44], [-7.56, 4.39, 25.41], [-9.49, 3.3, 26.94], [-9.49, 5.49, 28.5], [-1.9, 1.1, 6.97], [-3.8, 6.57, 8.53], [-3.8, 2.19, 10.09], [-1.9, 1.1, 13.11], [-3.8, 0.0, 14.68], [-3.8, 2.19, 16.24], [-1.9, 1.1, 19.3], [-3.8, 0.0, 20.87], [-3.8, 2.19, 22.44], [-1.88, 1.11, 25.52], [-3.8, 6.57, 27.06], [-3.83, 2.19, 28.62], [-3.79, 4.38, 6.97], [-5.7, 3.28, 8.53], [-5.7, 5.48, 10.09], [-3.8, 4.38, 13.11], [-5.69, 3.29, 14.68], [-5.69, 5.48, 16.24], [-3.8, 4.38, 19.3], [-5.69, 3.29, 20.87], [-5.69, 5.48, 22.44], [-3.76, 4.39, 25.49], [-5.69, 3.29, 27.01], [-5.73, 5.48, 28.57], [-17.08, 1.1, 6.97], [-0.0, 6.57, 8.53], [-0.0, 2.19, 10.09], [-17.08, 1.1, 13.11], [0.0, 0.0, 14.68], [0.0, 2.19, 16.24], [-17.08, 1.1, 19.3], [0.0, 0.0, 20.87], [0.0, 2.19, 22.44], [-17.1, 1.12, 25.51], [-18.97, 0.01, 27.1], [-18.97, 2.21, 28.66], [-18.98, 4.38, 6.97], [-1.9, 3.28, 8.53], [-1.9, 5.48, 10.09], [-18.98, 4.38, 13.11], [-1.9, 3.29, 14.68], [-1.9, 5.48, 16.24], [-18.98, 4.38, 19.3], [-1.9, 3.29, 20.87], [-1.9, 5.48, 22.44], [-18.98, 4.4, 25.53], [-1.9, 3.29, 27.09], [-1.91, 5.49, 28.65], [-5.8, 3.89, 57.03], [-7.68, 6.32, 56.99], [-9.91, 6.21, 55.4], [-8.32, 4.02, 54.4], [-8.33, 0.73, 53.44], [-6.74, 5.12, 52.44], [-8.96, 5.03, 50.85], [-7.72, 3.04, 50.79], [-8.22, 0.71, 47.61], [-6.96, 5.3, 47.55], [-9.18, 5.22, 45.96], [-7.6, 3.02, 44.97], [-7.6, 6.31, 43.99], [-6.02, 4.12, 43.01], [-8.24, 4.04, 41.42], [-10.16, 6.43, 41.36], [-7.5, 6.29, 38.18], [-6.24, 4.3, 38.12], [-8.46, 4.22, 36.53], [-10.04, 6.41, 35.55], [-6.88, 5.32, 34.57], [-8.46, 0.93, 33.58], [-7.54, 3.01, 32.0], [-9.38, 5.43, 32.02], [-8.97, 1.7, 57.03], [-10.84, 4.13, 56.99], [-13.07, 4.02, 55.4], [-11.48, 1.82, 54.4], [-11.49, 5.12, 53.44], [-9.9, 2.92, 52.44], [-12.12, 2.84, 50.85], [-10.88, 0.85, 50.79], [-11.38, 5.09, 47.61], [-10.12, 3.11, 47.55], [-12.35, 3.02, 45.96], [-10.76, 0.83, 44.97], [-10.77, 4.12, 43.99], [-9.18, 1.93, 43.01], [-11.4, 1.84, 41.42], [-13.32, 4.24, 41.36], [-10.66, 4.1, 38.18], [-9.4, 2.11, 38.12], [-11.63, 2.03, 36.53], [-13.21, 4.21, 35.55], [-10.05, 3.12, 34.57], [-11.63, 5.31, 33.59], [-10.7, 0.79, 31.96], [-12.56, 3.26, 31.96], [-15.29, 3.89, 57.03], [-17.17, 6.32, 56.99], [-0.42, 6.21, 55.4], [-17.81, 4.02, 54.4], [-17.82, 0.73, 53.44], [-16.23, 5.12, 52.44], [-18.45, 5.03, 50.85], [-17.21, 3.04, 50.79], [-17.71, 0.71, 47.61], [-16.45, 5.3, 47.55], [-18.67, 5.22, 45.96], [-17.09, 3.02, 44.97], [-17.09, 6.31, 43.99], [-15.51, 4.12, 43.01], [-17.73, 4.04, 41.42], [-0.67, 6.43, 41.36], [-16.99, 6.29, 38.18], [-15.73, 4.3, 38.12], [-17.95, 4.22, 36.53], [-0.55, 6.41, 35.55], [-16.37, 5.31, 34.57], [-17.96, 0.93, 33.58], [-17.03, 3.0, 31.97], [-18.88, 5.44, 31.98], [-12.13, 6.08, 57.03], [-14.0, 1.94, 56.99], [-16.24, 1.83, 55.4], [-14.65, 6.21, 54.4], [-14.65, 2.93, 53.44], [-13.07, 0.73, 52.44], [-15.29, 0.65, 50.85], [-14.04, 5.23, 50.79], [-14.54, 2.9, 47.61], [-13.29, 0.92, 47.55], [-15.51, 0.83, 45.96], [-13.93, 5.21, 44.97], [-13.93, 1.93, 43.99], [-12.35, 6.31, 43.01], [-14.57, 6.23, 41.42], [-16.49, 2.04, 41.36], [-13.82, 1.9, 38.18], [-12.57, 6.49, 38.12], [-14.79, 6.41, 36.53], [-16.37, 2.02, 35.55], [-13.21, 0.93, 34.57], [-14.79, 3.11, 33.59], [-13.89, 5.19, 32.02], [-15.72, 1.05, 31.98], [-18.46, 1.7, 57.03], [-1.35, 4.13, 56.99], [-3.58, 4.02, 55.4], [-1.99, 1.82, 54.4], [-2.0, 5.12, 53.44], [-0.41, 2.92, 52.44], [-2.64, 2.84, 50.85], [-1.39, 0.85, 50.79], [-1.89, 5.09, 47.61], [-0.63, 3.11, 47.55], [-2.86, 3.02, 45.96], [-1.27, 0.83, 44.97], [-1.28, 4.12, 43.99], [-18.67, 1.93, 43.01], [-1.91, 1.84, 41.42], [-3.83, 4.24, 41.36], [-1.17, 4.1, 38.18], [-18.89, 2.11, 38.12], [-2.14, 2.03, 36.53], [-3.72, 4.22, 35.55], [-0.55, 3.12, 34.57], [-2.13, 5.32, 33.59], [-1.22, 0.8, 31.97], [-3.04, 3.26, 31.99], [-2.64, 6.08, 57.03], [-4.51, 1.94, 56.99], [-6.75, 1.83, 55.4], [-5.16, 6.21, 54.4], [-5.16, 2.93, 53.44], [-3.58, 0.73, 52.44], [-5.8, 0.65, 50.85], [-4.55, 5.23, 50.79], [-5.05, 2.9, 47.61], [-3.8, 0.92, 47.55], [-6.02, 0.83, 45.96], [-4.44, 5.21, 44.97], [-4.44, 1.93, 43.99], [-2.86, 6.31, 43.01], [-5.08, 6.23, 41.42], [-7.0, 2.04, 41.36], [-4.33, 1.9, 38.18], [-3.08, 6.49, 38.12], [-5.3, 6.41, 36.53], [-6.88, 2.02, 35.55], [-3.72, 0.93, 34.57], [-5.29, 3.12, 33.58], [-4.37, 5.19, 31.98], [-6.22, 1.07, 31.95]], "largest_force_eV_per_A": 0.013}, "run_times": ["structure search with the learned potential PET-MAD and D3 (264 atoms): 260 s on 16 vCPUs (AMD EPYC).", "r²SCAN+rVV10 potentials and edges of a bulk crystal in our DFT code, 2 runs (3 to 8 atoms): 6 to 10 s each on 16 vCPUs (AMD EPYC).", "HSE06 band edges of a bulk crystal in our DFT code, 2 runs (3 to 8 atoms): 7 to 9 s each on 16 vCPUs (AMD EPYC).", "r²SCAN+rVV10 relaxation of a slab in our DFT code (264 atoms): 838 s on 60 vCPUs (Intel Xeon).", "r²SCAN+rVV10 single point of a slab in our DFT code (264 atoms): 333 s on 60 vCPUs (Intel Xeon).", "r²SCAN+rVV10 relaxation of a slab in our DFT code, 2 runs (120 to 144 atoms): 255 to 695 s each on 16 vCPUs (Intel Xeon).", "r²SCAN+rVV10 single point of a slab in our DFT code, 2 runs (120 to 144 atoms): 230 to 262 s each on 16 vCPUs (AMD EPYC, Intel Xeon)."]}